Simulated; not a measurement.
{"property": "nucleation of a metal on a surface: a small cluster, flat against heaped", "metal": "Rh", "atoms": 3, "substrate": "bare hexagonal La₂O₃(0001)", "series": ["Rh clusters on bare hexagonal La₂O₃(0001), by the number of atoms", "Clusters of 3 atoms on bare hexagonal La₂O₃(0001), by the metal", "Clusters of 3 Rh atoms, by the substrate"], "slab": "The slab was cut from the bulk crystal, with 2 layers of five planes, of which the lowest is held. Its back is bare and relaxed. Its cell has 90 atoms.", "method": "Plane-wave PAW DFT, with a dipole correction, a 2×2 k-mesh and 0.03 eV of Gaussian smearing, from which the energies are extrapolated to none. r²SCAN+rVV10 (cutoff 570 eV) chose the structures. PBEsol (510 eV) and rev-vdW-DF2 (510 eV) relaxed those again wherever they give a value, with no wider search. All are on r²SCAN+rVV10's lattice. In the DFT code each final energy had a search for lower electronic states with collinear spins, which doesn't try every magnetic order. There is no spin–orbit, zero-point or thermal term, and no vibrations were calculated. The free atom is in each method's lowest state, which needn't be the real atom's.", "search": "The learned potentials PET-MAD-S v1.6.0 and PET-OMat-S v1.0.0 (with D3) and a third one relaxed 370 random, grown and altered starts, and any that split or came within 4.3 Å of its periodic image was dropped. r²SCAN+rVV10 at 450 eV on a 1×1 k-mesh shifted off Γ began to relax 19 of their low structures, and went on with 8, of which 4 had the full settings. A potential also chose some of the relaxations' steps, but every structure here ends on DFT's own forces (at most 0.06 eV/Å, or 0.08 in the other relaxed methods).", "definitions": "A cluster is heaped if an atom sits on top of others, or stands over 1.2 Å above one and clearly further from the slab, so an upright one counts. Any other is called flat, and can be tilted, puckered or even three-dimensional. Either may be a saddle. One under which a bond of the slab has parted counts apart, as reacted. Reactions, alloying and defects weren't searched for. But for their difference, the energies are of the lower of flat and heaped, and a positive binding is a gain.", "known_errors": "This method missed our own marks against measurements. In r²SCAN+rVV10, dimers' binding on metals had a median error of 47% (0.09 eV; always guessing the measured median gives 34%), too strong in 6 of 14, with the right sign in 10 of 11 changes over 0.1 eV. Lone atoms' binding, nearly all on metals, had a median error of 26% (0.53 eV; always guessing the measured median gives 15%), too strong in 21 of 26, with the right sign in 48 of 62 changes over 0.1 eV. Whether the flat cluster of six is the lower gave the observed wetting in 50 of 59 pairs, and wrongly said 'wets' in 9 and 'does not wet' in 0, while guessing that metals alone are wetted gets 50. No nitride, silica or passivated face was among these. A search of twice the effort from another seed, on 25 random pairs of this sort, ended over 0.1 eV lower for 8 of 129 structures and as much higher for 1 (by at most 1.2 eV, or 11% of that one's binding against free atoms). It found 6 forms that the first hadn't, and missed 3. With a denser mesh (and a metal one layer thicker) or a wider sheet, the binding per atom of 12 clusters of four against free atoms moved by at most 0.09 eV (2%). Heaped less flat moved by at most 0.11 eV (10% of its mean size), but for one case whose new search missed the lowest heap, by 2.0 eV.", "energies_eV": {"heaped less flat, for the whole cluster (positive if flat is lower)": {"r²SCAN+rVV10": 1.04, "PBEsol": 0.89, "rev-vdW-DF2": 0.82}, "binding per atom, against lone adatoms": {"r²SCAN+rVV10": 0.88, "PBEsol": 0.85, "rev-vdW-DF2": 0.85}, "binding of the last atom, against a lone adatom": {"r²SCAN+rVV10": 1.7, "PBEsol": 1.58, "rev-vdW-DF2": 1.51}, "energy per atom over the bulk metal": {"r²SCAN+rVV10": 2.5, "PBEsol": 2.72, "rev-vdW-DF2": 2.59}, "binding per atom, against free atoms": {"r²SCAN+rVV10": 3.29, "PBEsol": 3.95, "rev-vdW-DF2": 3.52}}, "agreement_on_the_sign": {"heaped less flat, for the whole cluster (positive if flat is lower)": "all 3 methods agree", "binding per atom, against lone adatoms": "all 3 methods agree"}, "structures_in_r²SCAN+rVV10": {"surface_cell_ang": [[11.79, 0.0], [-5.89, 10.21]], "flat": {"shape": "planar", "raised_atoms": 0, "distances_between_neighbours_ang": [2.45, 2.45, 2.53], "each_atom's_nearest_in_the_slab_ang": ["O 2.05", "O 2.05", "O 2.05"], "heights_over_the_clean_slab's_highest_atom_but_H_ang": [1.69, 1.94, 1.97], "largest_move_of_a_slab_atom_but_H_ang": 0.26, "bader_charge_e": -0.08, "atoms'_Hirshfeld_moments_muB": [1.3, 1.7, 1.7], "moment_of_the_cell_muB": 5.0, "highest_filled_and_lowest_empty_level_on_the_mesh_from_the_vacuum_eV": [-4.54, -3.8], "binding_within_the_cluster_lifted_off_and_frozen_eV": 5.59, "binding_of_that_frozen_cluster_to_the_slab_eV": 4.28, "distance_to_its_periodic_image_ang": 9.3, "atoms_from_its_middle_ang": ["Rh 0.00 1.38 -0.18", "Rh -1.27 -0.69 0.08", "Rh 1.27 -0.69 0.10"], "nearest_slab_atoms_ang": ["O 0.00 2.79 -1.66", "O -2.12 -0.81 -1.78", "O 2.14 -0.81 -1.75", "La 1.98 1.51 -2.43", "La -1.97 1.52 -2.44", "La 0.01 -1.90 -2.38"]}, "heaped": {"shape": "planar", "raised_atoms": 1, "distances_between_neighbours_ang": [2.31, 2.46, 2.63], "each_atom's_nearest_in_the_slab_ang": ["O 2.20, O 2.49", "O 2.02", "O 3.62"], "heights_over_the_clean_slab's_highest_atom_but_H_ang": [1.43, 1.9, 3.26], "largest_move_of_a_slab_atom_but_H_ang": 0.25, "bader_charge_e": -0.07, "atoms'_Hirshfeld_moments_muB": [1.4, 1.4, 1.9], "moment_of_the_cell_muB": 5.0, "highest_filled_and_lowest_empty_level_on_the_mesh_from_the_vacuum_eV": [-4.38, -3.6], "binding_within_the_cluster_lifted_off_and_frozen_eV": 5.59, "binding_of_that_frozen_cluster_to_the_slab_eV": 3.23, "distance_to_its_periodic_image_ang": 9.4, "atoms_from_its_middle_ang": ["Rh -0.64 -1.14 -0.77", "Rh -0.12 1.40 -0.30", "Rh 0.75 -0.26 1.07"], "nearest_slab_atoms_ang": ["O -0.62 1.93 -2.18", "O -2.37 -1.75 -1.99", "O 1.32 -1.76 -2.18", "La -0.52 -2.98 -2.99", "La 1.40 0.53 -2.68", "La -2.48 0.53 -2.75"]}}, "lone_adatom": {"binding_against_the_free_atom_eV": {"r²SCAN+rVV10": 2.41, "PBEsol": 3.11, "rev-vdW-DF2": 2.67}, "in_r²SCAN+rVV10": {"each_atom's_nearest_in_the_slab_ang": ["O 2.12, O 2.12"], "heights_over_the_clean_slab's_highest_atom_but_H_ang": [1.17], "largest_move_of_a_slab_atom_but_H_ang": 0.29, "bader_charge_e": 0.05, "atoms'_Hirshfeld_moments_muB": [0.9], "moment_of_the_cell_muB": 1.0, "highest_filled_and_lowest_empty_level_on_the_mesh_from_the_vacuum_eV": [-4.13, -2.49]}}, "free_atom's_unpaired_electrons": {"r²SCAN+rVV10": 3.0, "PBEsol": 3.0, "rev-vdW-DF2": 3.0, "HSE06+D3(BJ)": 3.0}, "bulk_metal_cohesive_energy_eV": {"r²SCAN+rVV10": 5.79, "PBEsol": 6.67, "rev-vdW-DF2": 6.11}, "clean_slab_in_r²SCAN+rVV10": {"band_edges_from_the_vacuum_on_a_3x3_mesh_through_Gamma_eV": [-5.77, -1.35]}, "other_runs": "Those of the lone adatom, the clean slab and the other references are in this pair's record of two atoms, and each smaller cluster's in its own.", "run_times": ["relaxations with a learned potential, and not DFT, 4 runs (93 atoms): 1 to 12 s each on one shared H100.", "search for a cluster's structures on the learned potential PET-MAD-S v1.6.0 (93 atoms): 550 s on 8 vCPUs (AMD EPYC).", "search for a cluster's structures on the learned potential PET-OMat-S v1.0.0 (93 atoms): 526 s on 8 vCPUs (AMD EPYC).", "r²SCAN+rVV10 points of a first look at a cluster, in the DFT code, 8 runs (93 atoms): 250 to 716 s each on 8 vCPUs (AMD EPYC 9755, Intel Xeon).", "r²SCAN+rVV10 points of a first look at a cluster (first steps chosen on PET-MAD-S v1.6.0, corrected to them), in the DFT code, 3 runs (93 atoms): 522 to 827 s each on 8 vCPUs (AMD EPYC 9755).", "r²SCAN+rVV10 points of a first look at a cluster (first steps chosen on PET-OMat-S v1.0.0, corrected to them), in the DFT code, 8 runs (93 atoms): 282 to 1,039 s each on 8 vCPUs (AMD EPYC, AMD EPYC 9755, Intel Xeon).", "r²SCAN+rVV10 points that relax a cluster, in the DFT code (93 atoms): 247 s on 8 vCPUs (Intel Xeon).", "r²SCAN+rVV10 points that relax a cluster (first steps chosen on PET-MAD-S v1.6.0, corrected to them), in the DFT code, 2 runs (93 atoms): 624 to 1,060 s each on 8 vCPUs (Intel Xeon).", "r²SCAN+rVV10 points that relax a cluster (first steps chosen on PET-OMat-S v1.0.0, corrected to them), in the DFT code, 5 runs (93 atoms): 368 to 1,551 s each on 8 vCPUs (AMD EPYC 9755, Intel Xeon).", "r²SCAN+rVV10 points that relax a cluster, with the search for lower states, in the DFT code (93 atoms): 1,909 s on 16 vCPUs (AMD EPYC).", "r²SCAN+rVV10 points that relax a cluster, with the search for lower states (first steps chosen on PET-MAD-S v1.6.0, corrected to them), in the DFT code (93 atoms): 1,683 s on 16 vCPUs (AMD EPYC).", "r²SCAN+rVV10 points that relax a cluster, with the search for lower states (first steps chosen on PET-OMat-S v1.0.0, corrected to them), in the DFT code, 2 runs (93 atoms): 4,061 to 4,752 s each on 16 vCPUs (Intel Xeon, Intel Xeon 6975P-C).", "PBEsol points that relax a cluster, with the search for lower states, in the DFT code (93 atoms): 423 s on 16 vCPUs (AMD EPYC).", "rev-vdW-DF2 points that relax a cluster, with the search for lower states, in the DFT code (93 atoms): 1,444 s on 16 vCPUs (AMD EPYC 9755).", "r²SCAN+rVV10 single points of a cluster lifted off its slab, with the search for lower states, in the DFT code, 2 runs (3 atoms): 338 to 834 s each on 8 vCPUs (AMD EPYC 9755).", "PBEsol points that relax a cluster, with the search for lower states (first steps chosen on PET-OMat-S v1.0.0, corrected to them), in the DFT code (93 atoms): 1,607 s on 16 vCPUs (AMD EPYC 9755).", "rev-vdW-DF2 points that relax a cluster, with the search for lower states (first steps chosen on PET-OMat-S v1.0.0, corrected to them), in the DFT code (93 atoms): 1,083 s on 16 vCPUs (Intel Xeon 6975P-C)."]}